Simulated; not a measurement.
{"series": "The ideal strength of C11b crystals in uniaxial strain normal to (1 1 0)", "what_changes": "the crystal", "about": "These values are gathered from the members' own records, and the series may have further members that aren't given here. A pair of members is compared in the methods that have both. The methods disagree on it if two put it in opposite orders, each by more than any stated margin, and it's otherwise too close to tell if one is within that margin. Signs are counted likewise. A percentage is null where the mean size is within the margin. Agreement between methods doesn't show that they're right.", "quantities": [{"quantity": "the peak stress, in GPa", "methods_and_checks": ["The ideal strength is the first peak of the true stress against the engineering strain, along a path that keeps the cell's periodicity and the symmetry that the load leaves. It is an upper bound for a crystal with no defects, and real ones usually fail far below it. Each functional followed its own path in VASP 6.6.1 (a patched build). Values of this sort haven't been checked against measurements."], "members": [{"member": "C11b MoSi2", "note": "In r²SCAN the path becomes unstable at about 11.0% strain and 32.7 GPa, which is 81% of its highest stress, by a soft phonon at q = (0, 0, 1). Beyond that the crystal would leave this path. It may fail there, or turn into a less symmetric form that carries more, which wasn't followed.", "r2SCAN": 40.3, "PBEsol": 41.2, "RPBE": 36.6}, {"member": "C11b WSi2", "note": "In r²SCAN the path becomes unstable at about 11.2% strain and 35.1 GPa, which is 82% of its highest stress, by a soft phonon at q = (0, 0, 1). Beyond that the crystal would leave this path. It may fail there, or turn into a less symmetric form that carries more, which wasn't followed.", "r2SCAN": 43.0, "PBEsol": 43.4, "RPBE": 38.8}], "agreement": {"margin": 0.2, "all methods": {"on_each_member's_sign": {"agree": 2, "disagree": 0}, "on_each_pair's_order": {"agree": 1, "disagree": 0}}, "PBEsol against r2SCAN": {"on_each_member's_sign": {"agree": 2, "disagree": 0}, "on_each_pair's_order": {"agree": 1, "disagree": 0}, "mean_difference": 0.65, "mean_absolute_difference_as_percent_of_the_mean_size": 1.6, "mean_absolute_difference_in_changes_between_members_as_percent_of_their_mean_size": 18.5}, "RPBE against r2SCAN": {"on_each_member's_sign": {"agree": 2, "disagree": 0}, "on_each_pair's_order": {"agree": 1, "disagree": 0}, "mean_difference": -3.95, "mean_absolute_difference_as_percent_of_the_mean_size": 9.5, "mean_absolute_difference_in_changes_between_members_as_percent_of_their_mean_size": 18.5}}}, {"quantity": "the strain at the peak, in per cent", "methods_and_checks": ["The ideal strength is the first peak of the true stress against the engineering strain, along a path that keeps the cell's periodicity and the symmetry that the load leaves. It is an upper bound for a crystal with no defects, and real ones usually fail far below it. Each functional followed its own path in VASP 6.6.1 (a patched build). Values of this sort haven't been checked against measurements."], "members": [{"member": "C11b MoSi2", "note": "In r²SCAN the path becomes unstable at about 11.0% strain and 32.7 GPa, which is 81% of its highest stress, by a soft phonon at q = (0, 0, 1). Beyond that the crystal would leave this path. It may fail there, or turn into a less symmetric form that carries more, which wasn't followed.", "r2SCAN": 21.0, "PBEsol": 21.0, "RPBE": 21.0}, {"member": "C11b WSi2", "note": "In r²SCAN the path becomes unstable at about 11.2% strain and 35.1 GPa, which is 82% of its highest stress, by a soft phonon at q = (0, 0, 1). Beyond that the crystal would leave this path. It may fail there, or turn into a less symmetric form that carries more, which wasn't followed.", "r2SCAN": 21.0, "PBEsol": 24.0, "RPBE": 21.0}], "agreement": {"margin": 2.0, "all methods": {"on_each_member's_sign": {"agree": 2, "disagree": 0}, "on_each_pair's_order": {"agree": 0, "disagree": 0, "too_close_to_tell": 1}}, "PBEsol against r2SCAN": {"on_each_member's_sign": {"agree": 2, "disagree": 0}, "on_each_pair's_order": {"agree": 0, "disagree": 0, "too_close_to_tell": 1}, "mean_difference": 1.5, "mean_absolute_difference_as_percent_of_the_mean_size": 7.1, "mean_absolute_difference_in_changes_between_members_as_percent_of_their_mean_size": null}, "RPBE against r2SCAN": {"on_each_member's_sign": {"agree": 2, "disagree": 0}, "on_each_pair's_order": {"agree": 0, "disagree": 0, "too_close_to_tell": 1}, "mean_difference": 0.0, "mean_absolute_difference_as_percent_of_the_mean_size": 0.0, "mean_absolute_difference_in_changes_between_members_as_percent_of_their_mean_size": null}}}]}